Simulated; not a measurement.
{"formula": "Ba5Sb3F", "space_group": "I4/mcm", "property": "surface energy and band edges", "of": {"face": "(1 1 2)", "terminations": ["Sb, with Ba at 0.53 Å beneath it as cut", "2 Ba, with Ba at 1.33 Å beneath it as cut"]}, "method": {"name": "r²SCAN+rVV10 on a slab", "program": "dft"}, "notes": ["The slab's two sides differ, so its energy and stress are their means, and any pair of numbers is in the order of the terminations.", "The slab is bare and stoichiometric. A learned potential (PET-OMat) chose its cut and starting positions, from which r²SCAN+rVV10 relaxed it, with its middle held.", "The values leave out spin–orbit coupling.", "The remaining notes are on the crystal's structure and ground state.", "Without spin–orbit coupling, a narrow gap in r²SCAN+rVV10 of a compound of Sb, Te, Hg or Tl can be too wide as well as too narrow.", "With spin–orbit coupling a gap in r²SCAN+rVV10 is usually too narrow, so it needn't be nearer the real one than the gap without."], "caution": "Some of these results are doubtful; see the notes after them.", "structure": {"cell": {"a": 9.401, "c": 15.391}, "sites": [["Ba", "4c", 0, 0, 0], ["Ba", "16l", 0.1532, 0.6532, 0.1426], ["Sb", "4a", 0, 0, 0.25], ["Sb", "8h", 0.3488, 0.8488, 0], ["F", "4b", 0, 0.5, 0.25]], "relaxed_in": "r²SCAN+rVV10", "starting_structure": "a guess, made by putting other elements into another crystal's structure, and relaxing or resizing it with learned potentials", "slab": {"atoms": 54, "thickness_A": 15.1, "surface_cell": {"a": 10.17, "b": 13.29, "gamma": 90.0}}}, "values": {"mean_surface_energy_J_per_m2": null, "ionisation_energy_eV": null, "electron_affinity_eV": null}, "ground_state": {"method": "r²SCAN+rVV10", "program": "dft", "energy_above_hull_meV_per_atom": 0, "magnetic_order": "none"}, "notes_on_the_results": {"notes": ["More than 3.5 Å below the face, neighbouring atoms move 0.5 Å against each other as the slab relaxes, so it may no longer be a piece of this crystal. So its figures are unreliable, and none is given as a value.", "The cut breaks 12.6 Ba–Sb (3.40 to 3.93 Å) and 2.2 Ba–F (2.62 Å) bonds per nm², besides 5.2 Ba–Ba (4.07 to 4.19 Å) contacts, for the two new faces together."], "on_the_method": {"known_error": "None applies, since it gives no value."}}, "run_times": {"this_property": ["The learned potential PET-OMat, first guess at the structure, which DFT may not use (18 atoms): 7 s on 4 vCPUs (AMD EPYC).", "The learned potential PET-OMat, screening and relaxations of candidate slabs, 3 runs (at most 128 atoms): from 66 s (1 face) to 7.4 min (13 faces) on 16 vCPUs (AMD EPYC), summing to 11 min.", "r²SCAN+rVV10 single point, 13 runs: from 15 s (36 atoms, 9 k-points, cell with vacuum) to 7.4 min (54 atoms, 36 k-points, cell with vacuum) on 16 vCPUs, summing to 22 min.", "r²SCAN+rVV10 single point, 3 runs (18 atoms): from 46 s (45 k-points) to 72 s (63 k-points) on 4 vCPUs (Intel Xeon), summing to 2.8 min.", "r²SCAN+rVV10 relaxation in a fixed cell, 6 runs (cell with vacuum): from 48 s (54 atoms, 9 k-points, 5 steps) to 3.6 min (72 atoms, 6 k-points, 5 steps) on 16 vCPUs (Intel Xeon), summing to 13 min.", "r²SCAN+rVV10 single point with band energies, 2 runs (9 k-points, cell with vacuum): 1.8 min (54 atoms, bands at 14 k-points) and 8.0 min (72 atoms, bands at 12 k-points) on 16 vCPUs (Intel Xeon).", "r²SCAN+rVV10 single point with band energies (18 atoms, 3×3×3 k-mesh, bands at 1 k-point): 18 s on 4 vCPUs (Intel Xeon).", "HSE06 single point with band energies (18 atoms, 3×3×3 k-mesh, bands at 6 k-points): 25 s on 32 vCPUs (Intel Xeon).", "HSE06 single point, 2 runs (4 k-points, cell with vacuum): 1.7 min (36 atoms) and 7.6 min (54 atoms) on 16 vCPUs (Intel Xeon).", "Together these used 18 vCPU-hours.", "These runs were for 5 cuts of its faces together."]}}